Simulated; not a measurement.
{"formula": "YCmO4", "space_group": "R-3m", "property": "orbital make-up of the electronic states", "method": {"name": "r²SCAN, with Löwdin's projections of the states", "program": "our DFT code", "known_error": "In our tests on 61 crystals, our DFT code and VASP agreed within 0.05 eV on a centre and 1 point on a share nine times in ten, but another choice of orbitals often changes a share by 10 to 60% of itself, and typically moves a centre by 0.1 eV, or by 0.3 for an early metal's d and 0.7 for a metal's p."}, "notes": ["Our DFT code projects the states on free atoms' orbitals, made orthogonal by Löwdin's method, and our own script averages over energy, so counts and shares are approximate.", "A shell's centre is the mean energy of the middle 80% of its filled states, over all its element's atoms, and its marks are the means around their 10% and 90% points. Its count includes its share of the bonds, so a formally empty shell has one too.", "What a shell has below the lowest energy that is counted, as in the 2s bands of N, O and F, is left out, so its count can be short.", "Energies are from the Fermi level, and states are counted down to −12 eV. A shell may have gaps between its marks, so its centre is a mean and needn't be a level. Weight in a distant band can pull a mark far out, and the centre too.", "In reality the 5f states of Cm are much changed by spin–orbit coupling and by correlation, which are left out, so their figures are only a rough guide.", "Densities of states are of both spins, and are converged to about 5%, except beside narrow peaks and in dips. Those at the Fermi level are averaged over about 0.1 eV, so beside a steep edge they take in its tail.", "The rest of the states lies in shells that aren't named, such as most elements' outer s, or in no orbital, as between the atoms. Most metals' empty p shells aren't projected on, so their neighbours' counts and shares take in part of that weight.", "The d shells of Y and Cm are wide enough to take in part of the neighbours' states, so their weight in the filled states and at the Fermi level can be too high.", "The remaining notes are on the crystal's structure and ground state.", "Nearly all the compounds of Cm from which the hull is built are copies of like elements' compounds, so a missing competing phase is likelier than usual.", "A partly filled 5f shell has several states in r²SCAN, and a calculation can end in one that is up to 0.1 eV per atom above the lowest, with another gap and another ranking of the magnetic orders.", "The ground state's moments on curium are the spins alone, without the orbital moments that spin–orbit coupling brings. The real moments on curium, and their order, may be quite different, or they may vanish.", "r²SCAN can choose the wrong magnetic order in a metal."], "caution": "The crystal's structure or ground state is in some doubt; see the notes after the results.", "values": {"filled_shells": {"Y 4d": {"electrons_per_atom": 1.1, "centre_eV": -3.01, "lower_mark_eV": -4.2, "upper_mark_eV": -1.3}, "Cm 6d": {"electrons_per_atom": 1.3, "centre_eV": -3.54, "lower_mark_eV": -4.5, "upper_mark_eV": -1.6}, "Cm 5f": {"electrons_per_atom": 6.8, "centre_eV": -2.12, "lower_mark_eV": -3.3, "upper_mark_eV": -0.9}, "O 2p": {"electrons_per_atom": 4.7, "centre_eV": -2.47, "lower_mark_eV": -4.1, "upper_mark_eV": -0.9}}, "states_at_the_fermi_level_per_eV_per_atom": 0.67, "mean_states_per_eV_per_atom_in_ranges_from_the_fermi_level": {"−1.5 to 0 eV": 0.81, "−0.3 to 0 eV": 0.55, "0 to 0.3 eV": 0.48, "0 to 1.5 eV": 0.22}, "shares_at_the_fermi_level_percent": {"O 2p": 66, "Cm 5f": 28, "Y 4d": 2, "Cm 6d": 1, "the rest": 3}, "states_at_the_fermi_level_per_eV_per_atom_of_its_element": {"Y 4d": 0.078, "Cm 6d": 0.029, "Cm 5f": 1.13, "O 2p": 0.66}}, "structure": {"cell": {"a": 3.839, "c": 18.15}, "sites": [["Y", "3a", 0, 0, 0], ["Cm", "3b", 0, 0, 0.5], ["O", "6c", 0, 0, 0.1298], ["O", "6c", 0, 0, 0.3795]], "relaxed_in": "r²SCAN", "starting_structure": "a guess, made by putting other elements into another crystal's structure, with its cell estimated from like compounds, by learned potentials and a fit to DFT's volumes"}, "ground_state": {"method": "r²SCAN", "program": "our DFT code", "energy_above_hull_meV_per_atom": 67, "magnetic_order": "ferromagnetic"}, "notes_on_the_results": {"notes": ["Within 1.5 eV of the Fermi level the density of states, per eV and atom and averaged over about 0.1 eV, is highest (1.78) at −1.15 eV. Within 1.5 eV of the Fermi level it is lowest (0.000) at the upper end of that range.", "The remaining notes are on the crystal's structure and ground state.", "Another structure of this formula, one built by analogy with a form of SmYO₄, in space group Cm, lies 17 meV per atom below the crystal.", "r²SCAN puts the filled 5f levels of curium too high and the empty ones too low, which can close a gap, and then makes its magnetic order unreliable. Such salts are usually insulators, so the real crystal may well have a gap."]}, "run_times": {"this_property": ["Our DFT code, r²SCAN single point with density of states (6 atoms, 11×11×11 k-mesh, 20×20×20 k-mesh for the density of states, spin-polarised): 45 s on 16 vCPUs (Intel Xeon)."]}}